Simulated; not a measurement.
{"property": "local vibrational modes of a defect", "host": "zinc-blende GaAs", "formula": "GaAs", "defect": "Cu on a site of Ga paired with an interstitial Li", "symbol": "Cu_Ga–Li_i", "charge": "-1", "space_group_of_the_host": "F-43m", "series": ["Local modes of an interstitial Li paired with another defect, in zinc-blende GaAs", "Local modes of Cu_Ga–Li_i in zinc-blende GaAs, by charge", "Local modes of Cu_Ga–Li_i(-1) across hosts"], "method": "Every value is calculated by DFT, and not measured, in the plane-wave PAW program VASP 6.6.1, and is in the meta-GGA r²SCAN unless it's under another method's name. The cell has 64 sites, on the lattice of r²SCAN in our DFT code, with a shifted 2×2×2 k-mesh, a cutoff of 500 eV and the PAW files As_GW, Cu_GW, Ga_d_GW and Li_sv_GW. Its charge has a uniform background, and its forces no correction for that. Each run began with a rough one in PBEsol, from neutral atoms, whose mismatch in charge can set off a BRMIX warning there. The form and spin that it starts from were the lowest at this charge in HSE06, in a search of many sites, shapes and spins in our DFT code, on an earlier build, in which this charge is stable for some Fermi levels. That leaves out states whose carrier spreads into the host's bands. Such a search misses a lower form in about 4% of cases. r²SCAN relaxed that start, and moved the light atom (Li#1) by ±0.02 Å along three axes. The other force constants began as the perfect supercell's in r²SCAN, with guessed springs for new bonds. Those that a local mode needs were then calculated, by further moves along it, until at least 95% of it lay along calculated moves. That analysis is by our own code. To compare methods, r²SCAN, the screened hybrid HSE06 and the GGAs PBEsol and RPBE were each set to relax the defect in a cell of 64 sites with one k-point, and to move it there along the highest of those modes, up to three (only the highest of a degenerate set), allowing for a small change in their shape. All keep that one lattice. Each method's own would change its values. There is no dispersion term, spin–orbit coupling, temperature or zero-point expansion of the lattice.", "lab_check": "For modes of heavier atoms, r²SCAN passed a check against 45 measured lines in semiconductors, with none in an oxide. It found no mode for one. Its harmonic values of the rest were 2.0% off on average and 9% at worst, and its changes between defects in one host were 8% off, with the right sign in 269 of the 270 that were over 3%. HSE06 was about 2% off, and PBEsol and RPBE 3 to 4% too low. Over both H and heavier atoms, 45 isotope shifts were 4.6% off. Most of the measured lines were read in abstracts, reviews and tables, and no mode in a gap of the host's bands was among them.", "known_error": "No larger cell was tried in this host. In silicon, a cell of this size with this k-mesh mostly gave wavenumbers up to 3% lower than one of 216 sites, and another structure for H beside Pt or Ag. Harder PAW files at 950 eV changed 115 defects' modes by 0.5% on average and 7% at most. Moving every atom changed three defects' by at most 0.2%. A mode near a band's edge can count as local in one cell and not in another, and one can be missed if it's weakly localised, above all in a gap, or if it lies mostly on a displaced neighbour. Under 1,000 cm⁻¹ HSE06's values, which come from its forces, are now and then rough. ", "definitions": "A local mode here lies outside the perfect crystal's phonon bands (over 1% above their top, or in a gap and 2.5% clear of them), and has at least 30% of its kinetic energy on the light atoms and their neighbours. The defect's other atoms may have modes of their own, which are given apart, and only where they were calculated and lie over 2% above the bands. The point group is that of the atoms within about 3 Å of the defect, to 0.05 Å. Modes that it makes degenerate are given as one, at their mean, since the cell's shape and its k-points can split them, and can lower the point group too. Wavenumbers are harmonic unless they're called anharmonic, and are for each element's commonest isotope. Whether a mode shows in infrared absorption or Raman scattering isn't calculated. A light atom's force constants and own wavenumbers are with every other atom held, along its three principal axes, and aren't lines of a spectrum. Its quartiles are those of the wavenumbers among which its kinetic energy along that axis is shared once all atoms move. Inside the host's bands these are rough, since they rest mostly on the perfect crystal's force constants, and are no sharp lines. A small v is a vacancy.", "structure_in_r²SCAN": {"shape": "One Cu lies on a 4-fold site of Ga, with 4 As at 2.32 to 2.40 Å and 1 Li at 2.40 Å. One Li lies between the sites, with 1 Cu at 2.40 Å, 3 Ga at 2.62 Å and 6 As at 2.71 to 2.88 Å. Those two atoms are 2.40 Å apart.", "point_group": "C3v", "atoms_Å": {"Li#1": "0.000 0.000 0.000", "Cu#2": "-1.382 1.384 -1.383", "Ga#3": "1.532 1.472 1.532", "Ga#4": "1.531 -1.533 -1.472", "Ga#5": "-1.472 -1.534 1.531", "As#6": "0.030 -0.030 -2.710", "As#7": "-2.709 -0.030 0.029", "As#8": "0.030 2.710 0.030", "As#9": "0.068 -0.069 2.881", "As#10": "2.881 -0.069 0.068", "As#11": "0.068 -2.883 0.067"}, "largest_force_left_eV/Å": 0.004}, "electrons_in_r²SCAN": {"net_spin_μB": 0, "least_gap_within_one_spin_at_the_k_point_eV": 1.39, "energies_of_other_net_spins_above_it_unrelaxed_with_64_sites_and_one_k_point_eV": {"2 μB": 1.41}}, "top_of_the_host's_phonon_bands_in_r²SCAN": "285 cm⁻¹, from the force constants of a perfect cell of 216 sites. Those lack the long-range field of the longest longitudinal optical waves, which may lie higher, or in a gap. Without that field a gap among the optical bands can also close, and a mode in it then isn't listed.", "local_modes": [{"r²SCAN_wavenumber_cm⁻¹": 376, "degeneracy": 1, "lies": "32% above the host's phonon bands", "motion": "It mainly stretches Cu#2–Li#1.", "shares_of_its_kinetic_energy": {"Li#1": 0.88, "Cu#2": 0.07}, "moves_for_a_longest_of_1": {"Li#1": "0.58 -0.57 0.58", "Cu#2": "-0.05 0.05 -0.05"}, "changes_of_bonds_with_those_moves": {"Li#1–Cu#2": 1.09, "Li#1–Ga#3": -0.39, "Li#1–Ga#4": -0.38, "Li#1–Ga#5": -0.38, "Li#1–As#7": 0.59, "Li#1–As#6": 0.59, "Li#1–As#8": 0.58, "Li#1–As#9": -0.61, "Li#1–As#10": -0.62, "Li#1–As#11": -0.61}, "direction_of_Li#1's_move": "0° from a ⟨111⟩ direction", "isotopes_in_r²SCAN": [{"change": "⁶Li in place of ⁷Li at Li#1", "wavenumber_cm⁻¹": 403, "shift_cm⁻¹": 26.7}], "by_method_with_64_sites_and_one_k_point_cm⁻¹": {"r²SCAN": 380, "HSE06": 386, "PBEsol": 374, "RPBE": 378}, "methods'_range_as_%_of_their_mean": 3.2}, {"r²SCAN_wavenumber_cm⁻¹": 340, "degeneracy": 2, "split_in_this_cell_into_cm⁻¹": [340, 340], "lies": "19% above the host's phonon bands", "shares_of_its_kinetic_energy": {"Li#1": 0.73, "Ga#4": 0.07, "Ga#5": 0.07, "Ga#3": 0.06}, "isotopes_in_r²SCAN": [{"change": "⁶Li in place of ⁷Li at Li#1", "wavenumber_cm⁻¹": 361, "shift_cm⁻¹": 20.8}], "by_method_with_64_sites_and_one_k_point_cm⁻¹": {"r²SCAN": 348, "HSE06": 349, "PBEsol": 338, "RPBE": 348}, "methods'_range_as_%_of_their_mean": 3.1}], "light_atoms_in_r²SCAN": [{"atom": "Li#1", "neighbours_Å": {"Cu#2": 2.395, "Ga#3": 2.619, "Ga#4": 2.62, "Ga#5": 2.62, "As#7": 2.71, "As#6": 2.71, "As#8": 2.711, "As#9": 2.882, "As#10": 2.882, "As#11": 2.885}, "principal_axes": [{"axis": "-0.58 0.57 -0.58", "force_constant_eV/Å²": 3.33, "own_wavenumber_cm⁻¹": 359, "quartiles_cm⁻¹": [380, 380, 380]}, {"axis": "0.06 0.74 0.67", "force_constant_eV/Å²": 2.56, "own_wavenumber_cm⁻¹": 315, "quartiles_cm⁻¹": [270, 340, 340]}, {"axis": "0.81 0.35 -0.46", "force_constant_eV/Å²": 2.55, "own_wavenumber_cm⁻¹": 315, "quartiles_cm⁻¹": [270, 340, 340]}]}], "bonds_by_method_with_64_sites_and_one_k_point_Å": {"Li#1–Cu#2": {"r²SCAN": 2.397, "HSE06": 2.369, "PBEsol": 2.395, "RPBE": 2.405}}, "host_crystal": {"primitive_cell_Å": ["2.8340 -2.8341 0.0000", "-2.8340 0.0000 -2.8340", "2.8340 2.8341 0.0000"], "supercell_matrices": {"64 sites": [[2, 4, 2], [2, 0, 2], [2, 0, -2]]}}, "run_times": ["r²SCAN relaxation, force constants and local modes, in VASP, in the small cell, on a 2×2×2 k-mesh (65 atoms): 4,874 s on 32 vCPUs (Intel Xeon).", "r²SCAN relaxation and displacements, in VASP, in the small cell (65 atoms): 921 s on 16 vCPUs (AMD EPYC).", "HSE06 relaxation and displacements, in VASP, in the small cell (65 atoms): 6,460 s on 32 vCPUs (Intel Xeon).", "PBEsol relaxation and displacements, in VASP, in the small cell (65 atoms): 597 s on 16 vCPUs (AMD EPYC).", "RPBE relaxation and displacements, in VASP, in the small cell (65 atoms): 599 s on 16 vCPUs (Intel Xeon).", "r²SCAN single point at another spin, in VASP, in the small cell (65 atoms): 215 s on 32 vCPUs (AMD EPYC)."]}